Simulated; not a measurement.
{"series": "Core-level shifts of the host's atoms around a guest on a site of Te next to a vacancy of Te in zinc-blende CdTe", "what_changes": "the guest and the charge, and with them at times the shape or the kind of site", "about": "These values are gathered from the members' own records, and the series may have further members that aren't given here. A pair of members is compared in the methods that have both. The methods disagree on it if two put it in opposite orders, each by more than any stated margin, and it's otherwise too close to tell if one is within that margin. Signs are counted likewise. A percentage is null where the mean size is within the margin. Agreement between methods doesn't show that they're right.", "quantities": [{"quantity": "the Cd 3d shift of the defect's own Cd, or else of the one whose bonds it changes most, or if our count of bonds finds none, of the one within 5.5 Å that has the largest initial-state shift, against its own site in the perfect crystal (or, if it's on none, the mean of the sites), in eV", "methods_and_checks": ["Each is a ΔSCF shift in VASP, with a whole core hole, on r²SCAN's structure in a cell of 216 sites, and is positive for a higher binding energy. A small v is a vacancy. This method missed its lab check: r²SCAN's shifts of hosts' atoms were a mean 56% off those measured for the same bonds at surfaces, at interfaces and in films, mostly too large at charged defects and too small at neutral ones, and its shifts of guests were 89% off. That of Si–H in silicon had the wrong sign, and no metal's line was checked."], "members": [{"member": "As_Te–v_Te(+1)", "note": "The Cd is on or near a site of its own, 2.5 Å from the nearest part of the defect, and has 1 As at 2.54 Å and 2 Te at 2.81 Å. Another Cd's initial-state shift in r²SCAN is the other way, -0.15 eV against this one's +0.22.", "r²SCAN": 0.26, "HSE06": 0.28, "PBEsol": 0.27}, {"member": "P_Te–v_Te(+1)", "note": "The Cd is on or near a site of its own, 2.5 Å from the nearest part of the defect, and has 1 P at 2.46 Å and 2 Te at 2.82 Å.", "r²SCAN": 0.31, "HSE06": 0.33, "PBEsol": 0.32}], "agreement": {"margin": 0.1, "all methods": {"on_each_member's_sign": {"agree": 2, "disagree": 0}, "on_each_pair's_order": {"agree": 0, "disagree": 0, "too_close_to_tell": 1}}, "HSE06 against r²SCAN": {"on_each_member's_sign": {"agree": 2, "disagree": 0}, "on_each_pair's_order": {"agree": 0, "disagree": 0, "too_close_to_tell": 1}, "mean_difference": 0.02, "mean_absolute_difference_as_percent_of_the_mean_size": 7.0, "mean_absolute_difference_in_changes_between_members_as_percent_of_their_mean_size": null}, "PBEsol against r²SCAN": {"on_each_member's_sign": {"agree": 2, "disagree": 0}, "on_each_pair's_order": {"agree": 0, "disagree": 0, "too_close_to_tell": 1}, "mean_difference": 0.01, "mean_absolute_difference_as_percent_of_the_mean_size": 3.5, "mean_absolute_difference_in_changes_between_members_as_percent_of_their_mean_size": null}}}, {"quantity": "the Te 3d shift of the defect's own Te, or else of the one whose bonds it changes most, or if our count of bonds finds none, of the one within 5.5 Å that has the largest initial-state shift, against its own site in the perfect crystal (or, if it's on none, the mean of the sites), in eV", "methods_and_checks": ["Each is a ΔSCF shift in VASP, with a whole core hole, on r²SCAN's structure in a cell of 216 sites, and is positive for a higher binding energy. A small v is a vacancy. This method missed its lab check: r²SCAN's shifts of hosts' atoms were a mean 56% off those measured for the same bonds at surfaces, at interfaces and in films, mostly too large at charged defects and too small at neutral ones, and its shifts of guests were 89% off. That of Si–H in silicon had the wrong sign, and no metal's line was checked."], "members": [{"member": "As_Te–v_Te(+1)", "note": "The Te is on or near a site of its own, 4.7 Å from the nearest part of the defect, and has 4 Cd at 2.76 to 2.88 Å. It was chosen for its initial-state shift.", "r²SCAN": 0.42, "HSE06": 0.43, "PBEsol": 0.38}, {"member": "P_Te–v_Te(+1)", "note": "The Te is on or near a site of its own, 4.7 Å from the nearest part of the defect, and has 4 Cd at 2.76 to 2.88 Å. It was chosen for its initial-state shift.", "r²SCAN": 0.42, "HSE06": 0.43, "PBEsol": 0.38}], "agreement": {"margin": 0.1, "all methods": {"on_each_member's_sign": {"agree": 2, "disagree": 0}, "on_each_pair's_order": {"agree": 0, "disagree": 0, "too_close_to_tell": 1}}, "HSE06 against r²SCAN": {"on_each_member's_sign": {"agree": 2, "disagree": 0}, "on_each_pair's_order": {"agree": 0, "disagree": 0, "too_close_to_tell": 1}, "mean_difference": 0.01, "mean_absolute_difference_as_percent_of_the_mean_size": 2.4, "mean_absolute_difference_in_changes_between_members_as_percent_of_their_mean_size": null}, "PBEsol against r²SCAN": {"on_each_member's_sign": {"agree": 2, "disagree": 0}, "on_each_pair's_order": {"agree": 0, "disagree": 0, "too_close_to_tell": 1}, "mean_difference": -0.04, "mean_absolute_difference_as_percent_of_the_mean_size": 9.5, "mean_absolute_difference_in_changes_between_members_as_percent_of_their_mean_size": null}}}]}